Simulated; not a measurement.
{"formula": "Pb2AtBr3", "space_group": "P3m1", "property": "orbital make-up of the electronic states", "method": {"name": "r²SCAN+rVV10, with Löwdin's projections of the states", "program": "our DFT code", "known_error": "In our tests on 61 crystals, our DFT code and VASP agreed within 0.05 eV on a centre and 1 point on a share nine times in ten, but another choice of orbitals often changes a share by 10 to 60% of itself, and typically moves a centre by 0.1 eV, or by 0.3 for an early metal's d and 0.7 for a metal's p."}, "notes": ["Our DFT code projects the states on free atoms' orbitals, made orthogonal by Löwdin's method, and our own script averages over energy, so counts and shares are approximate.", "A shell's centre is the mean energy of the middle 80% of its filled states, over all its element's atoms, and its marks are the means around their 10% and 90% points. Its count includes its share of the bonds, so a formally empty shell has one too.", "Energies are from the valence-band top, and states are counted down to −17 eV. A shell may have gaps between its marks, so its centre is a mean and needn't be a level. Weight in a distant band can pull a mark far out, and the centre too.", "The shares of the highest filled and the lowest empty state are means over any states that are degenerate with them. Those within 0.3 eV can differ, since a flatter band nearby can outweigh that state.", "The rest of the states lies in shells that aren't named, such as most elements' outer s, or in no orbital, as between the atoms.", "These states are calculated without spin–orbit coupling, which would split At 6p, Br 4p and Pb 6p, and could mix or swap the make-up of the band edges.", "The remaining notes are on the crystal's structure and ground state.", "Nearly all the compounds of At from which the hull is built are copies of like elements' compounds, so a missing competing phase is likelier than usual.", "Spin–orbit coupling, left out unless a result names it, is strong in At. In our r²SCAN tests it raised four astatides' formation energies by 0.2 eV per At atom, lowered KAtF₄'s by as much, and narrowed the astatides' gaps by up to 0.9 eV.", "The ground state's two gaps alone don't show whether spin–orbit coupling has inverted the bands.", "Without spin–orbit coupling, the gap in r²SCAN+rVV10 of a halide of Tl or Pb is typically about 10% too narrow.", "With spin–orbit coupling a gap in r²SCAN+rVV10 is usually too narrow, unless the bands are inverted, so it needn't be nearer the real one than the gap without."], "values": {"filled_shells": {"Pb 6s": {"electrons_per_atom": 2.0, "centre_eV": -6.91, "lower_mark_eV": -8.1, "upper_mark_eV": -1.0}, "Pb 6p": {"electrons_per_atom": 1.4, "centre_eV": null, "lower_mark_eV": null, "upper_mark_eV": -1.4}, "At 6p": {"electrons_per_atom": 5.2, "centre_eV": -1.02, "lower_mark_eV": -2.9, "upper_mark_eV": -0.2}, "Br 4p": {"electrons_per_atom": 5.4, "centre_eV": -2.2, "lower_mark_eV": -3.7, "upper_mark_eV": -0.9}}, "shares_within_0.3_eV_of_the_valence_band_top_percent": {"At 6p": 56, "Br 4p": 27, "Pb 6s": 12, "Pb 6p": 3, "the rest": 1}, "shares_within_0.3_eV_of_the_conduction_band_bottom_percent": {"Pb 6p": 84, "Br 4p": 4, "the rest": 12}, "shares_of_the_highest_filled_state_percent": {"At 6p": 55, "Br 4p": 27, "Pb 6s": 13, "Pb 6p": 4, "the rest": 1}, "shares_of_the_lowest_empty_state_percent": {"Pb 6p": 86, "the rest": 13}}, "structure": {"cell": {"a": 4.476, "c": 25.837}, "sites": [["Pb", "1a", 0, 0, 0], ["Pb", "1a", 0, 0, 0.2642], ["Pb", "1b", "1/3", "2/3", 0.4992], ["Pb", "1b", "1/3", "2/3", 0.7634], ["At", "1a", 0, 0, 0.5786], ["At", "1c", "2/3", "1/3", 0.1848], ["Br", "1a", 0, 0, 0.8262], ["Br", "1b", "1/3", "2/3", 0.063], ["Br", "1b", "1/3", "2/3", 0.3265], ["Br", "1c", "2/3", "1/3", 0.4372], ["Br", "1c", "2/3", "1/3", 0.7005], ["Br", "1c", "2/3", "1/3", 0.9375]], "relaxed_in": "r²SCAN+rVV10", "starting_structure": "a guess, made by putting other elements into another crystal's structure, with its cell estimated from like compounds, by learned potentials and a fit to DFT's volumes"}, "ground_state": {"method": "r²SCAN+rVV10", "program": "our DFT code", "energy_above_hull_meV_per_atom": 34, "magnetic_order": "none"}, "notes_on_the_results": {"notes": ["Part of Pb 6p lies far down, among the s bands, which pull its lower mark down to −13.0 eV, and can pull its centre too, which comes out at −3.62 eV, so neither is given as a value."]}, "run_times": {"this_property": ["Our DFT code, r²SCAN+rVV10 single point with density of states (12 atoms, 147 k-points, 588-point k-mesh for the density of states): 57 s on 16 vCPUs (Intel Xeon)."]}}